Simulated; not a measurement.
{"material": "amorphous Si₉₄Ti₆ oxynitride with 12% N", "family": "silicate, aluminate and oxynitride glasses", "design": {"Al": 0, "Mg": 0, "Sr": 0, "La": 0, "Y": 0, "Sc": 0, "Ta": 0, "Ti": 6, "nitrogen": 12}, "nominal_atomic_percent": {"Si": 32.56, "Ti": 2.08, "O": 57.52, "N": 7.84}, "method": "One small cell of this glass, which a learned potential quenched from the melt. r²SCAN in the DFT code relaxed the atoms without spin, in a cell whose volume the potential had set, and HSE06 was run on the result. A gap lies between a cell's highest filled and lowest empty levels at Γ, so tail and defect states count. The formation energy is from the elements' crystals and O₂ and N₂ molecules, with no correction. The quench is many orders of magnitude faster than any real melt's, and the glass has no hydrogen or pores, so a deposited film may be denser or lighter. This composition may crystallise, unmix or lose nitrogen when it is really melted.", "check_against_measurements": "None of these values has been checked against measurements.", "atoms_in_the_cell": {"N": 6, "O": 45, "Si": 25, "Ti": 2}, "shows_crystalline_order": false, "formation_energy_ev_per_atom": -2.639, "r2scan_gap_ev": 3.342, "hse06_gap_ev": 4.585, "relaxation": {"converged": true, "steps": 7, "energy_change_ev": -0.154, "largest_force_left_ev_per_angstrom": 0.046}, "structure_from_the_learned_potential": {"cubic_cell_side_angstrom": 10.399, "positions_angstrom": {"N": [[8.322, 3.287, 10.261], [3.648, 0.522, 5.997], [7.864, 2.06, 7.606], [8.275, 4.283, 2.247], [9.914, 2.186, 3.021], [3.478, 3.264, 5.231]], "O": [[3.473, 4.058, 0.035], [5.367, 3.324, 8.766], [1.563, 1.822, 1.858], [5.866, 4.18, 0.944], [0.333, 4.207, 1.114], [6.741, 4.325, 6.706], [3.202, 9.706, 8.083], [7.356, 0.026, 9.543], [1.557, 4.128, 3.424], [8.701, 5.937, 0.123], [3.822, 1.449, 9.861], [10.016, 1.407, 9.114], [4.006, 3.778, 2.647], [1.737, 10.361, 10.101], [3.458, 5.897, 4.115], [9.665, 5.773, 6.077], [0.716, 0.885, 6.304], [9.937, 0.176, 1.022], [9.852, 3.918, 8.067], [2.886, 2.99, 8.013], [4.254, 5.075, 7.226], [8.104, 3.004, 4.855], [10.119, 7.654, 4.162], [10.197, 9.055, 9.224], [10.04, 8.292, 6.709], [5.534, 0.532, 7.923], [6.47, 9.613, 4.47], [6.365, 5.769, 8.892], [7.164, 2.116, 2.348], [4.562, 0.853, 3.645], [4.072, 6.202, 1.63], [5.364, 8.682, 6.599], [5.874, 2.034, 5.648], [2.022, 7.648, 2.756], [8.307, 7.416, 8.448], [0.346, 6.437, 8.376], [0.703, 9.952, 3.211], [4.46, 8.39, 3.27], [7.778, 7.61, 5.529], [7.66, 9.875, 6.864], [6.103, 9.949, 1.932], [6.786, 7.743, 0.175], [4.357, 9.385, 10.321], [1.618, 4.78, 6.667], [1.924, 8.74, 5.156]], "Si": [[1.085, 8.485, 3.8], [3.262, 10.344, 9.658], [6.844, 8.896, 5.855], [4.528, 10.012, 7.085], [7.17, 0.539, 8.002], [3.113, 4.293, 3.899], [3.056, 4.027, 6.761], [4.344, 4.61, 1.299], [3.872, 2.947, 9.301], [9.159, 4.531, 0.8], [3.542, 7.069, 2.946], [8.378, 2.88, 3.263], [9.017, 2.677, 8.768], [0.782, 3.201, 2.354], [0.179, 5.175, 7.312], [5.699, 4.677, 7.897], [4.382, 1.725, 5.059], [0.297, 0.816, 2.315], [7.195, 3.32, 1.211], [9.865, 7.82, 8.263], [9.385, 7.299, 5.566], [0.129, 0.093, 9.911], [5.318, 9.813, 3.341], [7.518, 6.65, 9.633], [7.18, 2.843, 6.192]], "Ti": [[1.91, 10.152, 6.354], [6.18, 9.444, 0.233]]}}, "structure_relaxed_by_dft": {"cubic_cell_side_angstrom": 10.399, "positions_angstrom": {"N": [[8.34, 3.287, 10.278], [3.65, 0.504, 6.009], [7.844, 2.041, 7.625], [8.269, 4.309, 2.252], [9.896, 2.199, 2.978], [3.482, 3.262, 5.225]], "O": [[3.472, 4.071, 0.027], [5.381, 3.337, 8.77], [1.563, 1.815, 1.856], [5.863, 4.196, 0.92], [0.339, 4.207, 1.114], [6.758, 4.309, 6.702], [3.215, 9.706, 8.135], [7.348, 0.01, 9.582], [1.572, 4.11, 3.409], [8.718, 5.929, 0.089], [3.861, 1.467, 9.89], [10.051, 1.441, 9.072], [4.019, 3.778, 2.633], [1.753, 0.023, 10.103], [3.439, 5.886, 4.104], [9.675, 5.788, 6.081], [0.767, 0.867, 6.086], [9.92, 0.218, 0.98], [9.827, 3.938, 8.058], [2.915, 2.963, 8.003], [4.265, 5.057, 7.221], [8.093, 2.985, 4.856], [10.092, 7.657, 4.153], [10.243, 9.114, 9.153], [10.043, 8.301, 6.702], [5.528, 0.514, 7.954], [6.435, 9.598, 4.521], [6.403, 5.76, 8.862], [7.14, 2.151, 2.358], [4.574, 0.849, 3.639], [4.058, 6.205, 1.627], [5.358, 8.654, 6.659], [5.865, 2.015, 5.67], [1.991, 7.63, 2.739], [8.312, 7.473, 8.484], [0.339, 6.454, 8.376], [0.663, 9.929, 3.153], [4.431, 8.391, 3.264], [7.769, 7.597, 5.552], [7.648, 9.858, 6.893], [6.164, 9.906, 1.982], [6.737, 7.7, 0.177], [4.375, 9.405, 10.383], [1.63, 4.785, 6.7], [1.901, 8.748, 5.121]], "Si": [[1.061, 8.487, 3.781], [3.289, 10.365, 9.681], [6.822, 8.868, 5.903], [4.517, 9.995, 7.108], [7.157, 0.513, 8.035], [3.122, 4.283, 3.884], [3.061, 4.013, 6.765], [4.345, 4.621, 1.291], [3.89, 2.958, 9.301], [9.173, 4.546, 0.822], [3.512, 7.067, 2.942], [8.369, 2.887, 3.261], [9.002, 2.691, 8.769], [0.788, 3.191, 2.342], [0.178, 5.191, 7.318], [5.714, 4.671, 7.887], [4.373, 1.7, 5.067], [0.283, 0.822, 2.291], [7.195, 3.349, 1.225], [9.867, 7.841, 8.253], [9.38, 7.31, 5.564], [0.144, 0.13, 9.894], [5.316, 9.796, 3.366], [7.525, 6.649, 9.63], [7.175, 2.822, 6.19]], "Ti": [[1.879, 10.124, 6.363], [6.19, 9.415, 0.28]]}}, "run_times": ["a learned potential's quench at 7 K/ps in LAMMPS, 4 melts to a run, 4 runs (396 to 404 atoms): 4,677 to 4,785 s each on 4 vCPUs (AMD EPYC).", "a learned potential's quench of 6 small cells in LAMMPS (78 atoms): 221 s on 4 vCPUs (AMD EPYC).", "r²SCAN relaxation, 6 runs (78 atoms): 29 to 72 s each on 16 vCPUs (AMD EPYC, Intel Xeon).", "r²SCAN single point, 6 runs (78 atoms): 8 to 29 s each on 16 vCPUs (AMD EPYC, Intel Xeon).", "HSE06 single point, 6 runs (78 atoms): 29 to 124 s each on 16 vCPUs (AMD EPYC, Intel Xeon)."]}